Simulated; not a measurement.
{"material": "I4/mmm SrO₂(001) on P-4m2 InGaAs₂(100) [zincblende (110)]", "family": "junctions of semiconductors and insulators", "design": {"substrate": "InGaAs2", "film": "SrO2", "fit": 1}, "method": "One abrupt interface between two stoichiometric slabs in vacuum, at 0 K, with the film strained to the substrate. Indices are on the axes of each space group's standard setting. Each crystal was relaxed beforehand in r²SCAN+rVV10 in VASP. The learned potential PET-MAD ranked its faces and endings, and with D3 chose the arrangement, and but for magnetic metals and some other magnets set the film's thinning and inner displacements and each slab's far face, which DFT holds as they are. r²SCAN+rVV10 in our DFT code (PAW, 480 eV, dipole correction) relaxed up to 6 Å on each side of the interface, and the same atoms of each slab alone, for up to three pairs of endings. The values are those of the pair with the highest work of separation less the cost of its two cuts, which is the potential's less what the bare slabs gain in DFT. Band edges are those of the unstrained bulk crystals in HSE06, plus any spin–orbit shift from r²SCAN in VASP, lined up by the atoms' potentials in each slab's middle, and followed to the interface along any field there.", "check_against_measurements": {"summary": "The valence offsets were compared with published measurements on 103 pairs, whatever face was measured, and the conduction offsets on 40, many of them derived from measured gaps. They were 0.91 and 0.93 eV off (root mean square). Half of the valence offsets were within 0.38 eV, but 19 missed by over 1 eV, and the worst by 3.9 eV. Sorted afterwards, those with a face that is said to be made neutral by a partly filled plane, or with a warning of a field, did no better than predicting no change, and those with a gap of over 6 eV were about 1.2 eV off. The work and the dipole are unchecked. About a fifth of the library was added after this comparison: most of its magnets, ordered alloys and semimetals, every crystal of over 24 atoms, and those with Pr, Nd or a noble gas.", "properties": {"valence offset": {"bar": "missed, with a mean error in a change of 0.92 eV, against a bar of 0.35 and 1.76 for predicting no change", "least_change_taken_as_resolved": "0.95 eV"}, "conduction offset": {"bar": "missed, with a mean error in a change of 0.70 eV, against a bar of 0.35 and 1.42 for predicting no change", "least_change_taken_as_resolved": "0.95 eV"}}}, "known_limit": "Our DFT code often warns that a k-mesh, which is shifted off Γ, lacks the crystal's symmetry. For 107 bulk crystals with that warning, the HSE06 gaps were within 0.1 eV of VASP's. Its effect on the slabs is untested.", "warnings": ["Under this face, InGaAs₂'s ordered cell has planes with unlike shares of In and Ga, where a random alloy's are alike. So its bare levels and the values belong to this ordering and ending, and needn't be the alloy's.", "InGaAs₂ is a small ordered cell, which stands for a crystal whose mixed atoms are usually disordered. Its gap and band edges may differ from a random one's by a few tenths of an eV.", "Nothing tests how far the two crystals would react in time, or whether this interface could be grown. Other faces, endings or oxygen contents can give very different values."], "caution": "Some of these results are doubtful; see the notes after them.", "substrate": {"formula": "InGaAs2", "space_group": "P-4m2", "lattice_lengths_A": [4.129, 4.129, 5.929], "face": "(100)", "cells_in_the_ending": 1, "outer_planes_before_relaxing": "InAs, GaAs at 2.1 Å", "on_the_relaxed_bare_face": "each element's outermost atom lies at a depth of 0.0 Å for As, 0.6 Å for In and 2.2 Å for Ga", "hse06_gap_eV": 0.56, "r2scan_rvv10_gap_without_spin_orbit_coupling_eV": 0.33, "spin_orbit_coupling_included": true, "bare_ionisation_energy_eV": 4.94, "bare_electron_affinity_eV": 4.38}, "film": {"formula": "SrO2", "space_group": "I4/mmm", "lattice_lengths_A": [3.532, 3.532, 6.64], "face": "(001)", "cells_in_the_ending": 1, "outer_planes_before_relaxing": "O, Sr at 0.7 Å, O at 1.5 Å", "on_the_relaxed_bare_face": "each element's outermost atom lies at a depth of 0.0 Å for O and 0.8 Å for Sr", "note": "The lattice lengths are the unstrained crystal's, and the bare levels the strained film's.", "hse06_gap_eV": 4.7, "r2scan_rvv10_gap_without_spin_orbit_coupling_eV": 3.46, "spin_orbit_coupling_included": true, "bare_ionisation_energy_eV": 5.97, "bare_electron_affinity_eV": 1.27}, "fit": "6 cells of SrO₂(001) on 3 of InGaAs₂(100), with [100] along [011], in 73.4 Å² and 180 atoms; the film is strained by +2.4% and −4.1% in the plane and +0.7% along its normal", "values": {"valence_offset_eV": -1.42, "conduction_offset_eV": 2.73, "work_of_separation_J_per_m2": 0.59, "shortest_distance_across_A": 1.74, "interface_dipole_eV": -0.38, "alignment": "straddling (type I), with the lower conduction edge in InGaAs₂ and the higher valence edge in InGaAs₂"}, "standard_errors": {}, "definitions": {"valence_offset_eV": "The film's valence edge less the substrate's.", "conduction_offset_eV": "The film's conduction edge less the substrate's.", "work_of_separation_J_per_m2": "The energy to part the interface into two relaxed slabs, with the film still strained.", "shortest_distance_across_A": "The shortest distance between an atom of the substrate and one of the film.", "interface_dipole_eV": "How far joining raises the film's levels against the substrate's, from where a common vacuum level puts them."}, "search": ["the learned potential PET-MAD, with D3's dispersion, relaxed 32 placings of 2 pairs of endings, and has a work of separation of 0.56 J/m² for this one", "InGaAs₂ ends, before relaxing and in one cell of its face, in InAs, GaAs at 2.1 Å", "SrO₂ ends, before relaxing and in one cell of its face, in O, Sr at 0.7 Å, O at 1.5 Å", "InGaAs₂'s indices are on its ordered cell's axes, and its (100) is the (110) face of its parent zincblende"], "other_endings": ["in the same DFT with InGaAs₂ ending in GaAs, InAs at 2.1 Å, which ranks 0.04 J/m² behind: valence offset −1.95 eV, conduction offset +2.20 eV, dipole −1.16 eV and work of separation 0.56 J/m², with a bare ionisation energy of 5.18 eV for InGaAs₂ and O–As nearest across (its joined cell's furthest atom, of O, moved 1.21 Å; less sure, for a rearranged joined cell and the start of a reaction or of mixing)"], "bonding": "shortest distance across 1.74 Å (O–As, the film's atom first); contacts within 1.17 times their covalent radii and 0.7 Å of both atoms' shortest: O–As 1.4 per nm² at 1.74 Å, O–In 1.4 per nm² at 2.16 Å, Sr–As 1.4 per nm² at 3.45 Å", "structure": {"cell_A": [[4.129, 5.929, 0.0], [-8.257, 5.929, 0.0], [0.0, 0.0, 57.6]], "symbols": "Ga As In As Ga As In As Ga As In As Ga As In As Ga As In As Ga As In As Ga As In As Ga As In As Ga As In As Ga As In As Ga As In As Ga As In As Ga As In As Ga As In As Ga As In As Ga As In As Ga As In As Ga As In As O Sr O O Sr O O Sr O O Sr O O Sr O O Sr O O Sr O O Sr O O Sr O O Sr O O Sr O O Sr O O Sr O O Sr O O Sr O O Sr O O Sr O O Sr O O Sr O O Sr O O Sr O O Sr O O Sr O O Sr O O Sr O O Sr O O Sr O O Sr O O Sr O O Sr O O Sr O O Sr O O Sr O O Sr O O Sr O O Sr O", "substrate_atoms": 72, "positions_from_the_learned_potential_A": [[-2.07, 8.5, 7.63], [-4.13, 7.4, 6.86], [-4.13, 5.96, 9.1], [-2.07, 10.27, 9.29], [-2.06, 8.87, 11.33], [-4.13, 7.49, 11.27], [-4.13, 5.93, 13.37], [-2.06, 10.26, 13.37], [-2.06, 8.89, 15.43], [-4.13, 7.53, 15.43], [-4.13, 5.93, 17.5], [-2.06, 10.26, 17.5], [-2.06, 8.89, 19.56], [-4.13, 7.53, 19.56], [-4.13, 5.93, 21.62], [-2.06, 10.26, 21.62], [-2.06, 8.89, 23.69], [-4.13, 7.53, 23.69], [-4.12, 5.97, 25.79], [-2.04, 10.27, 25.76], [-2.04, 8.92, 27.83], [-4.1, 7.58, 27.88], [-3.9, 5.87, 29.83], [-6.11, 4.49, 29.83], [-6.2, 8.5, 7.63], [-0.0, 1.47, 6.86], [0.0, 0.03, 9.1], [2.06, 4.35, 9.29], [-6.19, 8.87, 11.33], [0.0, 1.56, 11.27], [0.0, 0.0, 13.37], [2.06, 4.33, 13.37], [2.06, 2.96, 15.43], [0.0, 1.6, 15.43], [0.0, 0.0, 17.5], [2.06, 4.33, 17.5], [2.06, 2.96, 19.56], [0.0, 1.6, 19.56], [0.0, 0.0, 21.62], [2.06, 4.33, 21.62], [2.06, 2.96, 23.69], [0.0, 1.6, 23.69], [-4.12, 11.85, 25.74], [2.06, 4.33, 25.74], [2.07, 3.01, 27.84], [-0.02, 1.65, 27.79], [-4.27, 11.63, 29.55], [2.06, 4.09, 30.03], [-2.07, 2.57, 7.63], [-0.0, 7.4, 6.86], [0.0, 5.96, 9.1], [-2.07, 4.35, 9.29], [-2.06, 2.94, 11.33], [0.0, 7.49, 11.27], [-0.0, 5.93, 13.37], [-2.06, 4.33, 13.37], [-2.06, 2.96, 15.43], [0.0, 7.53, 15.43], [-0.0, 5.93, 17.5], [-2.06, 4.33, 17.5], [-2.06, 2.96, 19.56], [0.0, 7.53, 19.56], [-0.0, 5.93, 21.62], [-2.06, 4.33, 21.62], [-2.06, 2.96, 23.69], [0.0, 7.53, 23.69], [0.0, 5.95, 25.76], [-2.07, 4.35, 25.7], [-2.08, 3.04, 27.78], [0.01, 7.54, 27.88], [-0.01, 5.54, 29.53], [-2.07, 4.06, 29.97], [-3.95, 3.33, 50.74], [-2.23, 8.77, 49.94], [-3.95, 3.34, 49.23], [-2.24, 8.78, 47.38], [-4.64, 8.28, 46.62], [-2.23, 8.77, 45.89], [-4.64, 8.28, 44.04], [-2.23, 8.77, 43.29], [-4.64, 8.28, 42.54], [-2.23, 8.77, 40.7], [-4.64, 8.28, 39.95], [-2.23, 8.77, 39.2], [-4.64, 8.28, 37.36], [-2.22, 8.78, 36.41], [-4.67, 8.21, 35.86], [-2.24, 8.73, 33.96], [-4.61, 8.38, 33.33], [-1.86, 9.61, 31.36], [-1.2, 1.36, 50.74], [0.52, 6.79, 49.94], [-1.2, 1.36, 49.23], [0.52, 6.8, 47.38], [-1.89, 6.3, 46.62], [0.52, 6.8, 45.89], [-1.89, 6.3, 44.04], [0.52, 6.8, 43.29], [-1.89, 6.3, 42.54], [0.52, 6.8, 40.7], [-1.89, 6.3, 39.95], [0.52, 6.8, 39.2], [-1.89, 6.3, 37.36], [0.51, 6.81, 36.63], [-1.93, 6.26, 35.87], [0.55, 6.76, 33.88], [-1.86, 6.31, 33.4], [0.47, 6.75, 32.37], [-6.7, 5.31, 50.74], [3.27, 4.82, 49.94], [-6.71, 5.31, 49.23], [3.27, 4.82, 47.38], [0.86, 4.33, 46.62], [3.27, 4.82, 45.89], [0.87, 4.33, 44.04], [3.27, 4.82, 43.29], [0.86, 4.33, 42.54], [3.27, 4.82, 40.7], [0.87, 4.33, 39.95], [3.27, 4.82, 39.2], [0.87, 4.33, 37.36], [3.28, 4.81, 36.64], [0.88, 4.35, 35.86], [3.25, 4.89, 34.05], [0.85, 4.28, 33.27], [3.27, 4.86, 32.54], [-1.89, 6.3, 50.74], [-4.3, 5.81, 49.94], [-1.89, 6.3, 49.23], [-4.3, 5.81, 47.38], [-6.71, 5.32, 46.62], [-4.3, 5.81, 45.89], [-6.7, 5.31, 44.04], [-4.3, 5.81, 43.29], [-6.7, 5.31, 42.54], [-4.3, 5.81, 40.7], [-6.7, 5.31, 39.95], [-4.3, 5.81, 39.2], [-6.7, 5.31, 37.36], [-4.29, 5.8, 36.77], [-6.65, 5.37, 35.86], [-4.29, 5.82, 33.04], [-6.75, 5.21, 33.31], [-3.81, 6.6, 31.86], [0.87, 4.32, 50.74], [-1.54, 3.83, 49.94], [0.86, 4.32, 49.23], [-1.55, 3.84, 47.38], [-3.96, 3.34, 46.62], [-1.54, 3.83, 45.89], [-3.95, 3.34, 44.04], [-1.54, 3.83, 43.29], [-3.95, 3.34, 42.54], [-1.54, 3.83, 40.7], [-3.95, 3.34, 39.95], [-1.54, 3.83, 39.2], [-3.95, 3.34, 37.36], [-1.55, 3.82, 36.6], [-3.93, 3.39, 35.85], [-1.53, 3.85, 34.12], [-4.1, 3.22, 33.05], [-1.58, 3.82, 32.61], [-4.64, 8.27, 50.74], [1.21, 1.85, 49.94], [-4.64, 8.28, 49.23], [1.2, 1.86, 47.38], [-1.2, 1.36, 46.62], [1.21, 1.86, 45.89], [-1.2, 1.36, 44.04], [1.21, 1.86, 43.29], [-1.2, 1.36, 42.54], [1.21, 1.86, 40.7], [-1.2, 1.36, 39.95], [1.21, 1.86, 39.2], [-1.2, 1.36, 37.36], [1.2, 1.86, 36.6], [-1.22, 1.34, 35.87], [1.22, 1.8, 34.0], [-1.2, 1.4, 33.35], [1.19, 1.8, 32.5]], "relaxed_positions_A": [[-2.07, 8.5, 7.63], [-4.13, 7.4, 6.86], [-4.13, 5.96, 9.1], [-2.07, 10.27, 9.29], [-2.06, 8.87, 11.33], [-4.13, 7.49, 11.27], [-4.13, 5.93, 13.37], [-2.06, 10.26, 13.37], [-2.06, 8.89, 15.43], [-4.13, 7.53, 15.43], [-4.13, 5.93, 17.5], [-2.06, 10.26, 17.5], [-2.06, 8.89, 19.56], [-4.13, 7.53, 19.56], [-4.13, 5.93, 21.62], [-2.06, 10.26, 21.62], [-2.06, 8.89, 23.69], [-4.13, 7.53, 23.69], [-4.12, 5.97, 25.8], [-2.04, 10.27, 25.75], [-2.05, 8.93, 27.82], [-4.11, 7.58, 27.88], [-3.9, 5.85, 29.82], [-6.11, 4.49, 29.83], [-6.2, 8.5, 7.63], [-0.0, 1.47, 6.86], [0.0, 0.03, 9.1], [2.06, 4.35, 9.29], [-6.19, 8.87, 11.33], [0.0, 1.56, 11.27], [0.0, 0.0, 13.37], [2.06, 4.33, 13.37], [2.06, 2.96, 15.43], [0.0, 1.6, 15.43], [0.0, 0.0, 17.5], [2.06, 4.33, 17.5], [2.06, 2.96, 19.56], [0.0, 1.6, 19.56], [0.0, 0.0, 21.62], [2.06, 4.33, 21.62], [2.06, 2.96, 23.69], [0.0, 1.6, 23.69], [-4.12, 11.85, 25.75], [2.06, 4.32, 25.75], [2.06, 3.0, 27.84], [-0.02, 1.64, 27.81], [-4.3, 11.61, 29.6], [2.04, 4.06, 30.04], [-2.07, 2.57, 7.63], [-0.0, 7.4, 6.86], [0.0, 5.96, 9.1], [-2.07, 4.35, 9.29], [-2.06, 2.94, 11.33], [0.0, 7.49, 11.27], [0.0, 5.93, 13.37], [-2.06, 4.33, 13.37], [-2.06, 2.96, 15.43], [0.0, 7.53, 15.43], [0.0, 5.93, 17.5], [-2.06, 4.33, 17.5], [-2.06, 2.96, 19.56], [0.0, 7.53, 19.56], [0.0, 5.93, 21.62], [-2.06, 4.33, 21.62], [-2.06, 2.96, 23.69], [0.0, 7.53, 23.69], [-0.0, 5.95, 25.78], [-2.07, 4.35, 25.71], [-2.08, 3.04, 27.78], [0.01, 7.54, 27.89], [-0.01, 5.57, 29.61], [-2.07, 4.05, 29.97], [-3.96, 3.33, 50.71], [-2.24, 8.76, 49.91], [-3.96, 3.33, 49.2], [-2.24, 8.77, 47.34], [-4.65, 8.28, 46.59], [-2.24, 8.77, 45.85], [-4.64, 8.27, 44.01], [-2.23, 8.77, 43.26], [-4.64, 8.27, 42.51], [-2.23, 8.77, 40.66], [-4.64, 8.27, 39.91], [-2.24, 8.77, 39.16], [-4.64, 8.27, 37.32], [-2.23, 8.77, 36.38], [-4.67, 8.2, 35.83], [-2.23, 8.73, 33.94], [-4.6, 8.38, 33.31], [-1.88, 9.57, 31.34], [-1.2, 1.35, 50.71], [0.52, 6.79, 49.91], [-1.2, 1.36, 49.2], [0.51, 6.8, 47.34], [-1.89, 6.3, 46.59], [0.52, 6.79, 45.85], [-1.89, 6.3, 44.01], [0.52, 6.79, 43.26], [-1.89, 6.3, 42.51], [0.52, 6.79, 40.66], [-1.89, 6.3, 39.91], [0.52, 6.79, 39.16], [-1.89, 6.3, 37.32], [0.51, 6.81, 36.61], [-1.93, 6.26, 35.84], [0.54, 6.74, 33.85], [-1.87, 6.3, 33.4], [0.47, 6.75, 32.34], [-6.71, 5.3, 50.71], [3.27, 4.81, 49.91], [-6.71, 5.31, 49.2], [3.26, 4.82, 47.34], [0.86, 4.32, 46.59], [3.27, 4.82, 45.85], [0.86, 4.32, 44.01], [3.27, 4.82, 43.26], [0.86, 4.32, 42.51], [3.27, 4.82, 40.66], [0.86, 4.32, 39.91], [3.27, 4.82, 39.16], [0.86, 4.32, 37.32], [3.28, 4.81, 36.6], [0.88, 4.35, 35.83], [3.27, 4.89, 34.03], [0.85, 4.27, 33.28], [3.26, 4.87, 32.53], [-1.89, 6.29, 50.71], [-4.3, 5.8, 49.91], [-1.89, 6.3, 49.2], [-4.3, 5.81, 47.34], [-6.71, 5.31, 46.59], [-4.3, 5.8, 45.85], [-6.71, 5.31, 44.01], [-4.3, 5.8, 43.26], [-6.71, 5.31, 42.51], [-4.3, 5.8, 40.66], [-6.71, 5.31, 39.91], [-4.3, 5.8, 39.16], [-6.71, 5.31, 37.32], [-4.3, 5.8, 36.76], [-6.64, 5.37, 35.83], [-4.29, 5.82, 33.03], [-6.74, 5.22, 33.3], [-3.8, 6.6, 31.85], [0.86, 4.32, 50.71], [-1.55, 3.82, 49.91], [0.86, 4.32, 49.2], [-1.55, 3.83, 47.34], [-3.96, 3.34, 46.59], [-1.55, 3.83, 45.85], [-3.95, 3.33, 44.01], [-1.55, 3.83, 43.26], [-3.96, 3.33, 42.51], [-1.55, 3.83, 40.66], [-3.95, 3.33, 39.91], [-1.55, 3.83, 39.16], [-3.95, 3.33, 37.32], [-1.55, 3.82, 36.57], [-3.93, 3.4, 35.82], [-1.56, 3.83, 34.1], [-4.08, 3.22, 33.05], [-1.57, 3.83, 32.59], [-4.64, 8.27, 50.71], [1.21, 1.85, 49.91], [-4.64, 8.27, 49.2], [1.2, 1.86, 47.34], [-1.21, 1.36, 46.59], [1.2, 1.85, 45.85], [-1.2, 1.36, 44.01], [1.21, 1.85, 43.26], [-1.2, 1.36, 42.51], [1.21, 1.85, 40.66], [-1.2, 1.36, 39.91], [1.2, 1.85, 39.16], [-1.2, 1.36, 37.32], [1.2, 1.86, 36.57], [-1.22, 1.33, 35.84], [1.23, 1.81, 33.99], [-1.2, 1.4, 33.35], [1.2, 1.81, 32.48]], "largest_force_eV_per_A": 0.065}, "notes_on_the_results": {"warnings": ["The joined cell has rearranged, moving an atom of O in SrO₂ by 1.4 Å, and another search could end elsewhere.", "The crystals have begun to react or mix, and the values include that. These atoms have lost at least half of their shortest bonds to their own crystal, and are bonded to the other: 1 O of SrO₂ (from O to As)."]}, "run_times": ["structure search with the learned potential PET-MAD and D3 (180 atoms): 387 s on 16 vCPUs (AMD EPYC).", "r²SCAN+rVV10 potentials and edges of a bulk crystal in our DFT code, 2 runs (3 to 4 atoms): 6 to 7 s each on 16 vCPUs (AMD EPYC, Intel Xeon).", "HSE06 band edges of a bulk crystal in our DFT code, 2 runs (3 to 4 atoms): 7 to 8 s each on 16 vCPUs (AMD EPYC, Intel Xeon).", "r²SCAN+rVV10 relaxation of a slab in our DFT code, 5 runs (72 to 180 atoms): 56 to 1,076 s each on 16 vCPUs (AMD EPYC, Intel Xeon).", "r²SCAN+rVV10 single point of a slab in our DFT code, 5 runs (72 to 180 atoms): 62 to 374 s each on 16 vCPUs (AMD EPYC, Intel Xeon)."]}